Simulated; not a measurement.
{"series": "On bare monoclinic ZrO₂(-111), a reagent converts the oxide: one Zr atom leaves with CH₃ ligands, and the rest of the reagent stays", "what_changes": "the reagent", "about": "These values are gathered from the members' own records, and the series may have further members that aren't given here. A pair of members is compared in the methods that have both. The methods disagree on it if two put it in opposite orders, each by more than any stated margin, and it's otherwise too close to tell if one is within that margin. Signs are counted likewise. A percentage is null where the mean size is within the margin. Agreement between methods doesn't show that they're right.", "quantities": [{"quantity": "the energy of the conversion, in eV", "methods_and_checks": ["A model of a step in thermal atomic layer etching. Materials and reagents are varied systematically, so this pair needn't be a known or workable etch. Each value is the energy of its equation's right side less the left, so a large positive one is a very unfavourable step. What isn't in square brackets is a gas. Each gas is the one written molecule, though some would condense or form dimers, as those of Al and Ga do strongly. A conversion counts from the free reagent and the bare surface, so it includes the binding of all that stays. The merely adsorbed reagent may lie far lower, so a negative value doesn't show that the oxide is etched. Plane-wave PAW DFT, with no zero-point terms. Learned potentials proposed the structures, r²SCAN+rVV10 converged them, and any other method is a single point on those. RPBE has no dispersion term, so can put a state that dispersion binds, as it does a large adsorbed molecule, far too high. This sort of step hasn't been checked against measurements on surfaces. With two or more ligands on the atom, one search alone can miss a far lower form. "], "members": [{"member": "B(CH₃)₃", "note": "[surface] + 2 B(CH₃)₃ → [converted surface, 2 CH₃] + Zr(CH₃)₄. In the converted surface, 1 of the surface's own O has changed site. That state's energy includes this, on which the methods can differ much.", "r²SCAN+rVV10": 3.59, "HSE06-D3(BJ)": 3.54, "rev-vdW-DF2": 3.78, "RPBE": 4.45, "ωB97M-V": 3.48}, {"member": "Ga(CH₃)₃", "note": "[surface] + 2 Ga(CH₃)₃ → [converted surface, 2 CH₃] + Zr(CH₃)₄.", "r²SCAN+rVV10": 3.16, "HSE06-D3(BJ)": 3.25, "rev-vdW-DF2": 3.51, "RPBE": 4.14, "ωB97M-V": 3.39}, {"member": "In(CH₃)₃", "note": "[surface] + 2 In(CH₃)₃ → [converted surface, 2 CH₃] + Zr(CH₃)₄. By a learned potential, the surface with 2 In in place of its Zr atom, and 2 CH₃ adsorbed is metastable by about 0.5 eV.", "r²SCAN+rVV10": 2.56, "HSE06-D3(BJ)": 2.77, "rev-vdW-DF2": 3.1, "RPBE": 3.88, "ωB97M-V": 2.9}, {"member": "Zn(CH₃)₂", "note": "[surface] + 2 Zn(CH₃)₂ → [converted surface] + Zr(CH₃)₄.", "r²SCAN+rVV10": 4.7, "HSE06-D3(BJ)": 4.77, "rev-vdW-DF2": 5.15, "RPBE": 5.43, "ωB97M-V": 5.04}], "agreement": {"margin": 0.03, "all methods but RPBE": {"on_each_member's_sign": {"agree": 4, "disagree": 0}, "on_each_pair's_order": {"agree": 6, "disagree": 0}}, "all methods": {"on_each_member's_sign": {"agree": 4, "disagree": 0}, "on_each_pair's_order": {"agree": 6, "disagree": 0}}, "HSE06-D3(BJ) against r²SCAN+rVV10": {"on_each_member's_sign": {"agree": 4, "disagree": 0}, "on_each_pair's_order": {"agree": 6, "disagree": 0}, "mean_difference": 0.08, "mean_absolute_difference_as_percent_of_the_mean_size": 3.0, "mean_absolute_difference_in_changes_between_members_as_percent_of_their_mean_size": 11.7}, "rev-vdW-DF2 against r²SCAN+rVV10": {"on_each_member's_sign": {"agree": 4, "disagree": 0}, "on_each_pair's_order": {"agree": 6, "disagree": 0}, "mean_difference": 0.382, "mean_absolute_difference_as_percent_of_the_mean_size": 10.9, "mean_absolute_difference_in_changes_between_members_as_percent_of_their_mean_size": 16.8}, "ωB97M-V against r²SCAN+rVV10": {"on_each_member's_sign": {"agree": 4, "disagree": 0}, "on_each_pair's_order": {"agree": 6, "disagree": 0}, "mean_difference": 0.2, "mean_absolute_difference_as_percent_of_the_mean_size": 7.3, "mean_absolute_difference_in_changes_between_members_as_percent_of_their_mean_size": 21.3}, "RPBE against r²SCAN+rVV10": {"on_each_member's_sign": {"agree": 4, "disagree": 0}, "on_each_pair's_order": {"agree": 6, "disagree": 0}, "mean_difference": 0.972, "mean_absolute_difference_as_percent_of_the_mean_size": 27.8, "mean_absolute_difference_in_changes_between_members_as_percent_of_their_mean_size": 27.6}}}]}